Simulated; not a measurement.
{"formula": "Fr2RbAgF6", "space_group": "Fm-3m", "property": "magnetic ground state among collinear orders", "method": {"name": "r²SCAN", "program": "dft", "known_error": "On insulators without a U in our tests, it told rightly whether a magnet has a net moment or is an antiferromagnet in 124 of 135, missed measured ordered moments by 0.4 μB on average, and gave an order to 9 of 22 that really have none."}, "notes": ["The moments are spins alone, and a site's is that within a sphere whose radius is about 0.4 of its atom's shortest bond.", "The values with spin–orbit coupling rest on a further run, with no atom moved and the spins started along c. All the others leave it out.", "Nearly all the compounds of Fr from which the hull is built are copies of like elements' compounds, so a missing competing phase is likelier than usual."], "caution": "Some of these results are doubtful; see the notes after them.", "structure": {"cell": {"a": 9.475}, "sites": [["Fr", "8c", 0.25, 0.25, 0.25], ["Rb", "4a", 0, 0, 0], ["Ag", "4b", 0.5, 0.5, 0.5], ["F", "24e", 0.2805, 0, 0]], "relaxed_in": "r²SCAN", "starting_structure": "a guess, made by putting other elements into another crystal's structure, with its cell estimated from like compounds, by learned potentials and a fit to DFT's volumes"}, "values": {"magnetic_order": "antiferromagnetic", "kind_of_order_is_decided_in_this_method": true, "net_moment_μB_per_formula_unit": 0.0, "site_moments_μB": {"Ag": [0.96, -0.96], "F": [0.17, -0.17]}, "with_spin_orbit": {"sizes_of_spin_moments_μB": {"Ag": 0.95, "F": 0.16}}, "without_it_on_the_same_k_points": {"sizes_of_spin_moments_μB": {"Ag": 0.96, "F": 0.17}}, "list_of_orders": [{"order": "the ground state's order (spins opposed in half of the Ag–Ag pairs at 6.70 Å)", "energy_meV_per_magnetic_atom": -3.6}, {"order": "spins opposed in 2/3 of the Ag–Ag pairs at 6.70 Å", "energy_meV_per_magnetic_atom": -0.1}, {"order": "parallel spins", "energy_meV_per_magnetic_atom": 0}, {"order": "no moments", "energy_meV_per_magnetic_atom": 711}]}, "ground_state": {"method": "r²SCAN", "program": "dft", "energy_above_hull_meV_per_atom": 0}, "notes_on_the_results": {"notes": ["By their coarse meshes of k-points, the list's energies can be several meV off.", "Spins are opposed in half of the Ag–Ag pairs at 6.70 Å and in all at 9.47 Å. The spins form alternating (111) layers, 5.5 Å apart. With its spins parallel, the net moment is 2.00 μB per formula unit, which counts the spin outside the spheres too.", "This is the lowest state found from four collinear starts. The list's distances and energies, per Ag, are from rougher runs with fewer k-points, on the structure relaxed from parallel spins. With the full k-points, and relaxed only where that promised a gain, this state lies 3.7 meV per Ag below parallel spins. Relaxing this order promised next to no gain, so its structure is the one to which the parallel start relaxed. In the list, the state at +711 is a metal.", "Without a U, the gap in r²SCAN of a compound with moments on an open d shell can be several times too narrow."]}}